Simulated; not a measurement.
{"series": "The slip by 1/6[1 1 -2] on (1 1 1) in fcc Ru, by normal strain", "what_changes": "the normal strain", "about": "These values are gathered from the members' own records, and the series may have further members that aren't given here. A pair of members is compared in the methods that have both. The methods disagree on it if two put it in opposite orders, each by more than any stated margin, and it's otherwise too close to tell if one is within that margin. Signs are counted likewise. A percentage is null where the mean size is within the margin. Agreement between methods doesn't show that they're right.", "quantities": [{"quantity": "the highest energy on the straight path, in mJ/m²", "methods_and_checks": [{"for": ["−3% of normal strain", "+3% of normal strain"], "about": "r²SCAN relaxed a member in the DFT code, with plane waves and PAW, and any other functional is a single point on that structure, scaled to its own volume but for HSE06 and TASK. The strain lies along the normal, with the plane's lattice held. Every functional's energy is at r²SCAN's constant normal stress, and counts the work done against that, which is most of the strain's effect, so their agreement on it says little. The energy of slip hasn't been checked against measurements. The effect of strain or of carriers hasn't been checked against measurements."}, {"for": ["none"], "about": "r²SCAN relaxed a member in the DFT code, with plane waves and PAW, and any other functional is a single point on that structure, scaled to its own volume but for HSE06 and TASK. The energy of slip hasn't been checked against measurements."}], "members": [{"member": "−3% of normal strain", "r2SCAN": 629.0, "PBEsol": 671.0, "RPBE": 584.0, "LDA": 694.0}, {"member": "none", "r2SCAN": 558.0, "PBEsol": 596.0, "RPBE": 509.0, "LDA": 619.0}, {"member": "+3% of normal strain", "r2SCAN": 472.0, "PBEsol": 511.0, "RPBE": 418.0, "LDA": 535.0}], "agreement": {"margin": 5.0, "all methods": {"on_each_member's_sign": {"agree": 3, "disagree": 0}, "on_each_pair's_order": {"agree": 3, "disagree": 0}}, "PBEsol against r2SCAN": {"on_each_member's_sign": {"agree": 3, "disagree": 0}, "on_each_pair's_order": {"agree": 3, "disagree": 0}, "mean_difference": 39.7, "mean_absolute_difference_as_percent_of_the_mean_size": 7.2, "mean_absolute_difference_in_changes_between_members_as_percent_of_their_mean_size": 2.5}, "RPBE against r2SCAN": {"on_each_member's_sign": {"agree": 3, "disagree": 0}, "on_each_pair's_order": {"agree": 3, "disagree": 0}, "mean_difference": -49.3, "mean_absolute_difference_as_percent_of_the_mean_size": 8.9, "mean_absolute_difference_in_changes_between_members_as_percent_of_their_mean_size": 5.7}, "LDA against r2SCAN": {"on_each_member's_sign": {"agree": 3, "disagree": 0}, "on_each_pair's_order": {"agree": 3, "disagree": 0}, "mean_difference": 63.0, "mean_absolute_difference_as_percent_of_the_mean_size": 11.4, "mean_absolute_difference_in_changes_between_members_as_percent_of_their_mean_size": 2.5}}}]}